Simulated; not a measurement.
{"title": "Diffusion of Li through ZrB₂, as an interstitial", "series": ["Guests in ZrB₂, between the sites", "Li in conducting borides, oxides and phosphides, between the sites"], "method": "Plane-wave PAW DFT in our DFT code, in a neutral periodic cell of the ideal crystal, of fixed size, at 0 K, with no zero-point energy or spin–orbit coupling. The learned potential PET-OMat-S 1.0 proposed starting structures, and gives none of the values. r²SCAN relaxed them with quicker settings: a 2×2×2 k-mesh, a smearing of 0.2 eV, coarser grids, larger cores for a host's late metals, and plane waves that fade out around 390 eV. r²SCAN's energies are single points at those structures, on a 5×5×5 mesh (interpolated from a coarser one) with that cutoff at 390 eV and a search for lower electronic and magnetic states, and are extrapolated from a smearing of 0.1 eV to none. PBEsol, RPBE and optB86b-vdW gave single points on the coarse mesh, with spin only where r²SCAN has moments and with those structures stretched to each one's own lattice, and take r²SCAN's correction for the mesh.", "search": "The potential found 9 forms and tried 18 paths between them. r²SCAN then made 12 relaxations, screened the saddles that could matter by single points, and made 3 climbing-image elastic bands, from bent starts. No saddle's vibrations were calculated. The search lets the guest push out a host atom that stays near, but adds no other defect to the ideal crystal. This is diffusion through the perfect lattice, while in a real film grain boundaries are often much faster.", "definitions": "The migration barrier is the highest saddle of the lowest path found on which the guest can travel without end, over the defect's lowest form. The highest saddle over the guest's own element is the solution energy plus the barrier. The guest comes from body-centred cubic Li. A relaxation volume is by how much the defect would swell the crystal at a fixed shape (which the bulk modulus also assumes), and directions are on the conventional cell's three axes.", "known_errors": "Interstitials' barriers in compounds haven't been checked against measurements. In tests, a final mesh 1.6 times as dense moved 9 barriers by 0.01 eV on average (0.4% of their size, and 0.03 eV at most), and 21 vacancies' formation energies by 0.03 eV on average (1.4% of their size, and 0.13 eV at most). Cells of twice the size moved 14 barriers by 0.09 eV on average (3.0% of their size, and 0.39 eV at most), and 12 vacancies' formation energies by 0.07 eV on average (2.3% of their size, and 0.29 eV at most). VASP in our DFT code's place moved 7 barriers by 0.01 eV on average (0.3% of their size, and 0.02 eV at most), and 4 vacancies' formation energies by 0.01 eV on average (0.3% of their size, and 0.02 eV at most). The search can miss a lower path or form. Of 53 routes that a test searched again, twice as hard and with other potentials, 4 ended with a saddle or a resting form over 0.1 eV lower, and 2 with one that much higher, by up to 23% of the barrier. ", "host": {"name": "ZrB₂", "structure": "AlB₂ type", "space_group": "P6/mmm (191)", "r²SCAN lattice constants, Å": [3.168, 3.168, 3.551], "r²SCAN bulk modulus, GPa": 243, "supercell": "192 sites, at least 12.67 Å from their images", "formation energy, eV per atom": {"r²SCAN": -1.07, "PBEsol": -1.08, "RPBE": -1.0, "optB86b-vdW": -1.05}, "r²SCAN mean Bader charges, e": {"Zr": 1.65, "B": -0.83}, "r²SCAN chemical potentials, in eV from the pure elements'": {"Zr-rich": {"Zr": 0.0, "B": -1.6}, "B-rich": {"Zr": -3.2, "B": 0.0}}}, "values": {"migration barrier, eV": {"r²SCAN": 1.02, "PBEsol": 0.89, "RPBE": 0.97, "optB86b-vdW": 0.94}, "solution energy, eV": {"r²SCAN": 5.79, "PBEsol": 5.81, "RPBE": 5.81, "optB86b-vdW": 5.74}, "highest saddle over the guest's own element, eV": {"r²SCAN": 6.8, "PBEsol": 6.7, "RPBE": 6.78, "optB86b-vdW": 6.68}, "directions": "That barrier is for travel within the (0 0 1) plane or any equivalent.", "migration barrier in all three dimensions, eV": {"r²SCAN": 1.92, "PBEsol": 1.84, "RPBE": 1.82, "optB86b-vdW": 1.83}, "agreement": "r²SCAN, PBEsol, RPBE and optB86b-vdW put the migration barrier from 0.89 to 1.02 eV, a spread of 13% of r²SCAN's value."}, "rates": {"about": "Each is log₁₀ of a rate in s⁻¹, as ν exp(−E/kT) with that functional's energy. ν is 7.1 THz, the frequency in a sine-shaped well of the limiting hop's r²SCAN height, length and mass. That leaves out the entropy and the number of equivalent hops, which can add two or more decades, and an error of 0.1 eV is 0.75 decades at 400 °C.", "one interstitial's passages over the highest saddle": {"100 °C": {"r²SCAN": -0.9, "PBEsol": 0.8, "RPBE": -0.3, "optB86b-vdW": 0.2}, "400 °C": {"r²SCAN": 5.2, "PBEsol": 6.2, "RPBE": 5.6, "optB86b-vdW": 5.8}, "800 °C": {"r²SCAN": 8.1, "PBEsol": 8.7, "RPBE": 8.3, "optB86b-vdW": 8.4}}}, "the lowest form, in r²SCAN": {"form": "The guest lies off the sites, 1.78 Å from the nearest.", "guest's nearest atoms' distances, Å": {"B": [1.89, 1.89, 1.89, 1.89, 1.89, 1.89], "Zr": [2.05, 2.05]}, "guest's Bader charge, e": 0.76, "guest's Bader volume, Å³": 1.9, "guest's moment, μB": 0.0, "relaxation volume, Å³": 9.3, "atoms around the guest (x y z from it, Å)": "B 0.00 1.89 0.00; B 1.64 0.95 0.00; B 0.00 -1.89 0.00; B -1.64 -0.95 0.00; B -1.64 0.95 0.00; B 1.64 -0.95 0.00; Zr 0.00 0.00 -2.05; Zr 0.00 0.00 2.05"}, "the highest saddle, in r²SCAN": {"on a hop in which": "the guest moves 1.81 Å", "guest's nearest atoms' distances, Å": {"Zr": [1.91, 1.91], "B": [2.03, 2.03, 2.03, 2.03]}, "guest's Bader charge, e": 0.74, "guest's Bader volume, Å³": 2.1, "guest's moment, μB": 0.0, "relaxation volume, Å³": 9.1, "atoms around the guest (x y z from it, Å)": "Zr 0.96 -1.66 0.00; Zr -0.96 1.66 0.00; B 0.79 0.45 1.81; B -0.79 -0.45 1.81; B 0.79 0.45 -1.81; B -0.79 -0.45 -1.81; Zr 2.36 1.36 0.00; Zr -2.36 -1.36 0.00; B 2.38 -0.48 1.78; B -2.38 0.48 1.78; B 0.78 2.30 1.78; B -0.78 -2.30 1.78; B 2.38 -0.48 -1.78; B 0.78 2.30 -1.78; B -2.38 0.48 -1.78; B -0.78 -2.30 -1.78"}, "path": {"about": "Energies here are r²SCAN's with the quicker settings, over form A, which is the lowest with the final ones. These hops can be repeated without end, and each round advances the guest by 1.58 Å along [1 0 0] on average.", "forms": {"A": {"energy, eV": 0.0, "form": "The guest lies off the sites, 1.78 Å from the nearest."}, "B": {"energy, eV": 0.74, "form": "The guest lies off the sites, 1.77 Å from the nearest."}}, "hops": [{"from": "B", "to": "B", "in which": "the guest moves 1.81 Å", "top, eV": 0.98}]}, "run_times": ["r²SCAN relaxation of the perfect supercell, in our DFT code (192 atoms): 78 s on 16 vCPUs (AMD EPYC).", "r²SCAN single points at the full cutoff, on the fine mesh with a search for lower electronic states, and on the coarse mesh, in our DFT code, 4 runs (192 to 193 atoms): 706 to 1,093 s each on 16 vCPUs (AMD EPYC 9755, Intel Xeon).", "single points in PBEsol, RPBE, optB86b-vdW, in our DFT code, 2 runs (192 to 193 atoms): 275 to 766 s each on 8 vCPUs (AMD EPYC, AMD EPYC 9755).", "relaxations of a reference crystal or molecule in each functional, in our DFT code, 8 runs (2 to 36 atoms): 6 to 49 s each on 8 vCPUs (AMD EPYC).", "a search for forms and paths with the learned potential PET-OMat-S 1.0, which only proposes structures (193 atoms): 642 s on 8 vCPUs (Intel Xeon).", "a stretch of the search for the lowest path, which is many r²SCAN relaxations and elastic bands, in our DFT code, 2 runs (193 atoms): 426 to 2,979 s each on 16 vCPUs (AMD EPYC, Intel Xeon)."]}